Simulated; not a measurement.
{"formula": "Sr2SnS5", "space_group": "P2_12_12", "property": "effective masses", "method": {"name": "r²SCAN without spin–orbit coupling or phonons, as the bare bands' conductivity masses, averaged over each edge's carriers at 300 K", "program": "The DFT code and BoltzTraP2 26.3.1", "known_error": "We have no test on bands as narrow as its holes', whose masses depend strongly on the functional, and whose real carriers often hop as small polarons, while in our tests the electrons' masses of 12 semiconductors were 8% off HSE06's."}, "notes": ["A carrier's mass is the harmonic mean over directions.", "The distance to the next band is the least at one k-point, among the states within 0.1 eV of the edge.", "A density-of-states mass gives the effective density of states at 300 K, and can lie under the conductivity mass where a band isn't parabolic.", "The remaining notes are on the crystal's structure and ground state.", "The gap in r²SCAN is typically 20 to 30% too narrow, by our tests."], "caution": "The crystal's structure or ground state is in some doubt; see the notes after the results.", "structure": {"cell": {"a": 11.652, "b": 15.9, "c": 8.354}, "sites": [["Sr", "4c", 0.1143, 0.1775, 0.2452], ["Sr", "4c", 0.1193, 0.1787, 0.7462], ["Sr", "4c", 0.2449, 0.4299, 0.2539], ["Sr", "4c", 0.2499, 0.4273, 0.7546], ["Sn", "4c", 0.0542, 0.6066, 0.9884], ["Sn", "4c", 0.0895, 0.6708, 0.5103], ["S", "2a", 0, 0, 0.1324], ["S", "2a", 0, 0, 0.6419], ["S", "2b", 0, 0.5, 0.2077], ["S", "2b", 0, 0.5, 0.7776], ["S", "4c", 0.0543, 0.8983, 0.9954], ["S", "4c", 0.0558, 0.8996, 0.5007], ["S", "4c", 0.1182, 0.325, 0.5022], ["S", "4c", 0.1247, 0.733, 0.773], ["S", "4c", 0.1277, 0.3187, 0.0033], ["S", "4c", 0.1313, 0.7461, 0.2686], ["S", "4c", 0.2446, 0.0727, 0.9908], ["S", "4c", 0.2431, 0.5697, 0.5092]], "relaxed_in": "r²SCAN", "starting_structure": "a guess, made by putting other elements into another crystal's structure, and relaxing or resizing it with learned potentials"}, "values": {"electron_mass_mₑ": 0.46, "electron_masses_by_direction_mₑ": {"along a": 0.34, "along c": 0.47, "along b": 0.65}, "electron_density_of_states_mass_mₑ": 0.44, "effective_density_of_conduction_states_at_300_K_per_cm3": 7.4e+18, "conduction_bottom_at": "Γ", "distance_to_the_next_conduction_band_eV": 0.14, "hole_mass_mₑ": 5.9, "hole_masses_by_direction_mₑ": {"along b": 4.2, "along c": 6.3, "along a": 8.5}, "hole_density_of_states_mass_mₑ": 5.1, "effective_density_of_valence_states_at_300_K_per_cm3": 2.9e+20, "valence_top_at": "Γ", "distance_to_the_next_valence_band_eV": 0.0}, "ground_state": {"method": "r²SCAN", "program": "dft", "energy_above_hull_meV_per_atom": 0, "magnetic_order": "none"}, "notes_on_the_results": {"notes": ["The remaining notes are on the crystal's structure and ground state.", "Learned potentials relaxed some other structures of this formula and put them higher, and DFT didn't calculate them, so one may still be lower."]}, "run_times": {"this_property": ["r²SCAN single point with band energies, 7 runs (64 atoms, 8 k-points): from 14 s (bands at 1 k-point) to 11 min (bands at 320 k-points) on 16 vCPUs, summing to 30 min.", "BoltzTraP2, band interpolation and Boltzmann transport (64 atoms, 12 bands, 237 irreducible k-points): 4 s on 4 vCPUs (AMD EPYC).", "Together these used 8.1 vCPU-hours."]}}